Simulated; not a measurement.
{"material": "F-43m GaN(100) on Pmc2₁ ScAlN₂(010) [wurtzite (10-10)]", "family": "junctions of semiconductors and insulators", "design": {"substrate": "ScAlN2", "film": "GaN F-43m", "fit": 1}, "method": "One abrupt interface between two stoichiometric slabs in vacuum, at 0 K, with the film strained to the substrate. Indices are on the axes of each space group's standard setting. Each crystal was relaxed beforehand in r²SCAN+rVV10 in VASP. The learned potential PET-MAD ranked its faces and endings, and with D3 chose the arrangement, and but for magnetic metals and some other magnets set the film's thinning and inner displacements and each slab's far face, which DFT holds as they are. r²SCAN+rVV10 in our DFT code (PAW, 480 eV, dipole correction) relaxed up to 6 Å on each side of the interface, and the same atoms of each slab alone, for up to three pairs of endings. The values are those of the pair with the highest work of separation less the cost of its two cuts, which is the potential's less what the bare slabs gain in DFT. Band edges are those of the unstrained bulk crystals in HSE06, plus any spin–orbit shift from r²SCAN in VASP, lined up by the atoms' potentials in each slab's middle, and followed to the interface along any field there.", "check_against_measurements": {"summary": "The valence offsets were compared with published measurements on 103 pairs, whatever face was measured, and the conduction offsets on 40, many of them derived from measured gaps. They were 0.91 and 0.93 eV off (root mean square). Half of the valence offsets were within 0.38 eV, but 19 missed by over 1 eV, and the worst by 3.9 eV. Sorted afterwards, those with a face that is said to be made neutral by a partly filled plane, or with a warning of a field, did no better than predicting no change, and those with a gap of over 6 eV were about 1.2 eV off. The work and the dipole are unchecked. About a fifth of the library was added after this comparison: most of its magnets, ordered alloys and semimetals, every crystal of over 24 atoms, and those with Pr, Nd or a noble gas.", "properties": {"valence offset": {"bar": "missed, with a mean error in a change of 0.92 eV, against a bar of 0.35 and 1.76 for predicting no change", "least_change_taken_as_resolved": "0.95 eV"}, "conduction offset": {"bar": "missed, with a mean error in a change of 0.70 eV, against a bar of 0.35 and 1.42 for predicting no change", "least_change_taken_as_resolved": "0.95 eV"}}}, "known_limit": "Our DFT code often warns that a k-mesh, which is shifted off Γ, lacks the crystal's symmetry. For 107 bulk crystals with that warning, the HSE06 gaps were within 0.1 eV of VASP's. Its effect on the slabs is untested.", "warnings": ["Under this face, ScAlN₂'s ordered cell has planes with unlike shares of Sc and Al, where a random alloy's are alike. So its bare levels and the values belong to this ordering and ending, and needn't be the alloy's.", "ScAlN₂ is a small ordered cell, which stands for a crystal whose mixed atoms are usually disordered. Its gap and band edges may differ from a random one's by a few tenths of an eV.", "Nothing tests how far the two crystals would react in time, or whether this interface could be grown. Other faces, endings or oxygen contents can give very different values."], "caution": "Some of these results are doubtful; see the notes after them.", "substrate": {"formula": "ScAlN2", "space_group": "Pmc2_1", "lattice_lengths_A": [3.322, 5.916, 4.934], "face": "(010)", "cells_in_the_ending": 1, "outer_planes_before_relaxing": "ScN, AlN at 1.0 Å, AlN at 2.8 Å", "on_the_relaxed_bare_face": "each element's outermost atom lies at a depth of 0.0 Å for Sc, 0.0 Å for N and 0.9 Å for Al", "hse06_gap_eV": 4.21, "r2scan_rvv10_gap_without_spin_orbit_coupling_eV": 3.37, "spin_orbit_coupling_included": false, "bare_ionisation_energy_eV": 4.51, "bare_electron_affinity_eV": 0.3}, "film": {"formula": "GaN", "space_group": "F-43m", "lattice_lengths_A": [4.497, 4.497, 4.497], "face": "(100)", "cells_in_the_ending": 2, "outer_planes_before_relaxing": "Ga, N₂ at 1.1 Å, Ga₂ at 2.2 Å", "on_the_relaxed_bare_face": "each element's outermost atom lies at a depth of 0.0 Å for Ga and 0.5 Å for N", "note": "The lattice lengths are the unstrained crystal's, and the bare levels the strained film's.", "hse06_gap_eV": 3.0, "r2scan_rvv10_gap_without_spin_orbit_coupling_eV": 2.14, "spin_orbit_coupling_included": true, "bare_ionisation_energy_eV": 5.77, "bare_electron_affinity_eV": 2.77}, "fit": "6 cells of GaN(100) on 4 of ScAlN₂(010), with [011] along [100], in 65.6 Å² and 236 atoms; the film is strained by +4.5% and +3.5% in the plane and −4.4% along its normal", "values": {"valence_offset_eV": 0.75, "conduction_offset_eV": -0.45, "work_of_separation_J_per_m2": 3.05, "shortest_distance_across_A": 1.78, "interface_dipole_eV": 2.01, "alignment": "straddling (type I), with the lower conduction edge in GaN and the higher valence edge in GaN"}, "standard_errors": {}, "definitions": {"valence_offset_eV": "The film's valence edge less the substrate's.", "conduction_offset_eV": "The film's conduction edge less the substrate's.", "work_of_separation_J_per_m2": "The energy to part the interface into two relaxed slabs, with the film still strained.", "shortest_distance_across_A": "The shortest distance between an atom of the substrate and one of the film.", "interface_dipole_eV": "How far joining raises the film's levels against the substrate's, from where a common vacuum level puts them."}, "search": ["the learned potential PET-MAD, with D3's dispersion, relaxed 32 placings of 2 pairs of endings, and has a work of separation of 3.10 J/m² for this one", "ScAlN₂ ends, before relaxing and in one cell of its face, in ScN, AlN at 1.0 Å, AlN at 2.8 Å", "GaN(100) is made neutral by a partly filled outer plane, and ends, before relaxing and in 2 cells of its face, in Ga, N₂ at 1.1 Å, Ga₂ at 2.2 Å", "ScAlN₂'s indices are on its ordered cell's axes, and its (010) is the (10-10) face of its parent wurtzite"], "other_endings": ["in the same DFT with GaN ending in N, Ga₂ at 1.1 Å, N₂ at 2.2 Å, which ranks 0.89 J/m² behind: valence offset −0.72 eV, conduction offset −1.92 eV, dipole +3.84 eV and work of separation 2.61 J/m², with a bare ionisation energy of 9.07 eV for GaN and Ga–N nearest across (its joined cell's furthest atom, of N, moved 1.07 Å; less sure, for states deep in a bare slab's gap)"], "bonding": "shortest distance across 1.78 Å (Ga–N, the film's atom first); contacts within 1.17 times their covalent radii and 0.7 Å of both atoms' shortest: Ga–N 4.6 per nm² at 1.78–1.86 Å, N–Sc 9.2 per nm² at 2.31–2.38 Å", "structure": {"cell_A": [[-6.643, 0.0, 0.0], [-3.322, -9.868, 0.0], [0.0, 0.0, 56.0]], "symbols": "Sc N Al N N Al N Sc Sc N Al N N Al N Sc Sc N Al N N Al N Sc Sc N Al N N Al N Sc Sc N Al N N Al N Sc Sc N Al N N Al N Sc Sc N Al N N Al N Sc Sc N Al N N Al N Sc Sc N Al N N Al N Sc Sc N Al N N Al N Sc Sc N Al N N Al N Sc Sc N Al N N Al N Sc Sc N Al N N Al N Sc Sc N Al N N Al N Sc Sc N Al N N Al N Sc Sc N Al N N Al N Sc Ga N N Ga Ga N N Ga Ga N N Ga Ga N N Ga Ga N N Ga Ga N N Ga Ga N N Ga Ga N N Ga Ga N N Ga Ga N N Ga Ga N N Ga Ga N N Ga Ga N N Ga Ga N N Ga Ga N N Ga Ga N N Ga Ga N N Ga Ga N N Ga Ga N N Ga Ga N N Ga Ga N N Ga Ga N N Ga Ga N N Ga Ga N N Ga Ga N N Ga Ga N N Ga Ga N N Ga", "substrate_atoms": 128, "positions_from_the_learned_potential_A": [[-6.65, -4.96, 7.34], [-6.65, -2.07, 7.36], [-4.99, -2.5, 8.2], [-4.99, -4.42, 8.34], [-4.99, -1.96, 10.01], [-4.99, -0.09, 10.13], [-6.65, -4.63, 11.04], [-6.65, -2.46, 11.09], [-6.64, -4.93, 13.16], [-6.64, -2.16, 13.2], [-4.98, -2.56, 14.13], [-4.98, -4.44, 14.25], [-4.98, -1.97, 15.9], [-4.98, -0.09, 16.02], [-6.64, -4.63, 16.95], [-6.64, -2.46, 17.0], [-6.64, -4.93, 19.07], [-6.64, -2.16, 19.12], [-4.98, -2.56, 20.05], [-4.98, -4.44, 20.16], [-4.98, -1.97, 21.82], [-4.98, -0.09, 21.94], [-6.64, -4.63, 22.86], [-6.64, -2.46, 22.91], [-6.64, -5.0, 24.94], [-6.64, -2.11, 25.04], [-4.98, -2.59, 25.97], [-4.99, -4.46, 25.95], [-4.96, -2.22, 27.77], [-5.02, -0.4, 27.81], [-6.64, -4.57, 28.66], [-6.63, -2.53, 29.21], [-3.33, -4.96, 7.34], [-3.33, -2.07, 7.36], [-1.67, -2.5, 8.2], [-1.67, -4.42, 8.34], [-1.67, -1.96, 10.01], [-1.67, -0.09, 10.13], [-3.33, -4.63, 11.04], [-3.33, -2.46, 11.09], [-3.32, -4.93, 13.16], [-3.32, -2.16, 13.2], [-1.66, -2.56, 14.13], [-1.66, -4.44, 14.25], [-1.66, -1.97, 15.9], [-1.66, -0.09, 16.02], [-3.32, -4.63, 16.95], [-3.32, -2.46, 17.0], [-3.32, -4.93, 19.07], [-3.32, -2.16, 19.12], [-1.66, -2.56, 20.05], [-1.66, -4.44, 20.16], [-1.66, -1.97, 21.82], [-1.66, -0.09, 21.94], [-3.32, -4.63, 22.86], [-3.32, -2.46, 22.91], [-3.31, -4.88, 24.93], [-3.31, -2.14, 25.03], [-1.65, -2.59, 25.97], [-1.64, -4.46, 25.95], [-1.67, -2.22, 27.77], [-1.6, -0.4, 27.81], [-3.31, -4.6, 28.6], [-3.31, -2.64, 29.19], [-3.33, -0.03, 7.34], [-6.65, -7.01, 7.36], [-4.99, -7.44, 8.2], [-4.99, -9.36, 8.34], [-4.99, -6.9, 10.01], [-4.99, -5.02, 10.13], [-6.65, -9.56, 11.04], [-6.65, -7.4, 11.09], [-6.64, -9.86, 13.16], [-6.64, -7.09, 13.2], [-4.98, -7.49, 14.13], [-4.98, -9.37, 14.25], [-4.98, -6.9, 15.9], [-4.98, -5.03, 16.02], [-6.64, -9.56, 16.95], [-6.64, -7.4, 17.0], [-6.64, -9.86, 19.07], [-6.64, -7.09, 19.12], [-4.98, -7.49, 20.05], [-4.98, -9.37, 20.16], [-4.98, -6.9, 21.82], [-4.98, -5.03, 21.94], [-6.64, -9.56, 22.86], [-6.64, -7.4, 22.91], [-6.64, -9.84, 24.99], [-6.64, -7.17, 25.14], [-4.83, -7.42, 25.97], [-4.99, -9.33, 26.16], [-4.92, -6.82, 27.76], [-5.0, -4.88, 27.75], [-6.64, -9.79, 28.63], [-6.64, -7.87, 27.74], [-6.65, -0.03, 7.34], [-3.33, -7.01, 7.36], [-8.31, -7.44, 8.2], [-8.31, -9.36, 8.34], [-8.31, -6.9, 10.01], [-8.31, -5.02, 10.13], [-3.33, -9.56, 11.04], [-3.33, -7.4, 11.09], [-3.32, -9.86, 13.16], [-3.32, -7.09, 13.2], [-8.3, -7.49, 14.13], [-8.3, -9.37, 14.25], [-8.3, -6.9, 15.9], [-8.3, -5.03, 16.02], [-3.32, -9.56, 16.95], [-3.32, -7.4, 17.0], [-3.32, -9.86, 19.07], [-3.32, -7.09, 19.12], [-8.3, -7.49, 20.05], [-8.3, -9.37, 20.16], [-8.3, -6.9, 21.82], [-8.3, -5.03, 21.94], [-3.32, -9.56, 22.86], [-3.32, -7.4, 22.91], [-6.64, -0.0, 25.01], [-3.31, -7.07, 24.97], [-8.44, -7.42, 25.97], [-8.28, -9.33, 26.16], [-8.35, -6.82, 27.76], [-8.27, -4.88, 27.75], [-6.64, -0.11, 28.7], [-3.31, -6.45, 29.25], [-4.97, -1.01, 48.66], [-1.65, -2.61, 48.15], [-4.97, -2.7, 48.15], [-6.63, -9.24, 47.09], [-3.31, -2.66, 47.08], [-3.32, -4.3, 46.0], [-3.3, -1.01, 46.0], [-1.65, -4.3, 44.93], [-4.97, -4.3, 44.93], [-1.65, -2.66, 43.86], [-4.97, -2.66, 43.86], [-3.31, -5.95, 42.79], [-3.31, -2.66, 42.79], [-3.31, -4.3, 41.71], [-3.31, -1.01, 41.71], [-4.97, -1.01, 40.64], [-1.65, -1.01, 40.64], [-1.65, -2.66, 39.56], [-4.97, -2.66, 39.56], [-6.63, -9.24, 38.49], [-3.31, -2.66, 38.49], [-3.31, -4.3, 37.41], [-3.31, -1.01, 37.41], [-1.65, -4.3, 36.34], [-4.97, -4.3, 36.34], [-1.65, -2.67, 35.27], [-4.98, -2.67, 35.27], [-6.63, -9.25, 34.21], [-3.31, -2.7, 34.21], [-3.31, -4.29, 33.07], [-3.31, -1.05, 33.15], [-4.97, -1.22, 32.1], [-1.65, -1.22, 32.1], [-1.66, -2.61, 30.8], [-4.97, -2.62, 30.81], [-6.63, -9.37, 30.4], [-1.65, -4.3, 48.66], [-4.97, -5.9, 48.15], [-8.29, -5.99, 48.15], [-6.63, -2.66, 47.09], [-6.63, -5.95, 47.08], [-6.64, -7.59, 46.0], [-6.63, -4.3, 46.0], [-4.97, -7.59, 44.93], [-8.29, -7.59, 44.93], [-4.97, -5.95, 43.86], [-8.29, -5.95, 43.86], [-6.63, -9.24, 42.79], [-6.63, -5.95, 42.79], [-6.63, -7.59, 41.71], [-6.63, -4.3, 41.71], [-1.65, -4.3, 40.64], [-4.97, -4.3, 40.64], [-4.97, -5.95, 39.56], [-8.29, -5.95, 39.56], [-6.63, -2.66, 38.49], [-6.63, -5.95, 38.49], [-6.63, -7.59, 37.41], [-6.63, -4.3, 37.41], [-4.97, -7.59, 36.34], [-8.29, -7.59, 36.34], [-4.97, -5.93, 35.27], [-8.29, -5.93, 35.27], [-6.63, -2.71, 34.19], [-6.63, -5.88, 34.2], [-6.63, -7.56, 33.21], [-6.63, -4.29, 33.04], [-1.7, -4.23, 31.9], [-4.92, -4.23, 31.9], [-4.96, -6.02, 30.93], [-8.31, -6.02, 30.93], [-6.63, -5.7, 30.14], [-4.97, -7.59, 48.66], [-8.29, -9.19, 48.15], [-4.97, -9.28, 48.15], [-3.31, -5.95, 47.09], [-3.31, -9.24, 47.08], [-6.64, -1.01, 46.0], [-3.3, -7.59, 46.0], [-4.97, -1.01, 44.93], [-1.65, -1.01, 44.93], [-8.29, -9.24, 43.86], [-4.97, -9.24, 43.86], [-6.63, -2.66, 42.79], [-3.31, -9.24, 42.79], [-6.63, -1.01, 41.71], [-3.31, -7.59, 41.71], [-4.97, -7.59, 40.64], [-8.29, -7.59, 40.64], [-8.29, -9.24, 39.56], [-4.97, -9.24, 39.56], [-3.31, -5.95, 38.49], [-3.31, -9.24, 38.49], [-6.63, -1.01, 37.41], [-3.31, -7.59, 37.41], [-4.97, -1.01, 36.34], [-1.65, -1.01, 36.34], [-8.3, -9.24, 35.27], [-4.97, -9.24, 35.27], [-3.31, -5.89, 34.22], [-3.31, -9.25, 34.2], [-6.64, -1.05, 33.15], [-3.31, -7.56, 33.2], [-4.97, -7.47, 32.19], [-8.29, -7.47, 32.19], [-8.3, -9.2, 31.26], [-4.97, -9.2, 31.26], [-3.31, -9.38, 30.37]], "relaxed_positions_A": [[-6.65, -4.96, 7.34], [-6.65, -2.07, 7.36], [-4.99, -2.5, 8.2], [-4.99, -4.42, 8.34], [-4.99, -1.96, 10.01], [-4.99, -0.09, 10.13], [-6.65, -4.63, 11.04], [-6.65, -2.46, 11.09], [-6.64, -4.93, 13.16], [-6.64, -2.16, 13.2], [-4.98, -2.56, 14.13], [-4.98, -4.44, 14.25], [-4.98, -1.97, 15.9], [-4.98, -0.09, 16.02], [-6.64, -4.63, 16.95], [-6.64, -2.46, 17.0], [-6.64, -4.93, 19.07], [-6.64, -2.16, 19.12], [-4.98, -2.56, 20.05], [-4.98, -4.44, 20.16], [-4.98, -1.97, 21.82], [-4.98, -0.09, 21.94], [-6.64, -4.63, 22.86], [-6.64, -2.46, 22.91], [-6.64, -4.99, 24.94], [-6.64, -2.1, 25.03], [-4.98, -2.59, 25.98], [-5.0, -4.46, 25.95], [-4.97, -2.21, 27.78], [-5.02, -0.39, 27.83], [-6.64, -4.58, 28.67], [-6.64, -2.54, 29.21], [-3.33, -4.96, 7.34], [-3.33, -2.07, 7.36], [-1.67, -2.5, 8.2], [-1.67, -4.42, 8.34], [-1.67, -1.96, 10.01], [-1.67, -0.09, 10.13], [-3.33, -4.63, 11.04], [-3.33, -2.46, 11.09], [-3.32, -4.93, 13.16], [-3.32, -2.16, 13.2], [-1.66, -2.56, 14.13], [-1.66, -4.44, 14.25], [-1.66, -1.97, 15.9], [-1.66, -0.09, 16.02], [-3.32, -4.63, 16.95], [-3.32, -2.46, 17.0], [-3.32, -4.93, 19.07], [-3.32, -2.16, 19.12], [-1.66, -2.56, 20.05], [-1.66, -4.44, 20.16], [-1.66, -1.97, 21.82], [-1.66, -0.09, 21.94], [-3.32, -4.63, 22.86], [-3.32, -2.46, 22.91], [-3.32, -4.88, 24.94], [-3.32, -2.14, 25.02], [-1.65, -2.59, 25.98], [-1.63, -4.46, 25.95], [-1.66, -2.21, 27.78], [-1.61, -0.39, 27.83], [-3.32, -4.61, 28.59], [-3.31, -2.65, 29.19], [-3.33, -0.03, 7.34], [-6.65, -7.01, 7.36], [-4.99, -7.44, 8.2], [-4.99, -9.36, 8.34], [-4.99, -6.9, 10.01], [-4.99, -5.02, 10.13], [-6.65, -9.56, 11.04], [-6.65, -7.4, 11.09], [-6.64, -9.86, 13.16], [-6.64, -7.09, 13.2], [-4.98, -7.49, 14.13], [-4.98, -9.37, 14.25], [-4.98, -6.9, 15.9], [-4.98, -5.03, 16.02], [-6.64, -9.56, 16.95], [-6.64, -7.4, 17.0], [-6.64, -9.86, 19.07], [-6.64, -7.09, 19.12], [-4.98, -7.49, 20.05], [-4.98, -9.37, 20.16], [-4.98, -6.9, 21.82], [-4.98, -5.03, 21.94], [-6.64, -9.56, 22.86], [-6.64, -7.4, 22.91], [-6.64, -9.84, 25.0], [-6.64, -7.17, 25.13], [-4.82, -7.42, 25.97], [-5.0, -9.33, 26.16], [-4.93, -6.82, 27.75], [-5.01, -4.89, 27.76], [-6.64, -9.78, 28.65], [-6.64, -7.88, 27.72], [-6.65, -0.03, 7.34], [-3.33, -7.01, 7.36], [-8.31, -7.44, 8.2], [-8.31, -9.36, 8.34], [-8.31, -6.9, 10.01], [-8.31, -5.02, 10.13], [-3.33, -9.56, 11.04], [-3.33, -7.4, 11.09], [-3.32, -9.86, 13.16], [-3.32, -7.09, 13.2], [-8.3, -7.49, 14.13], [-8.3, -9.37, 14.25], [-8.3, -6.9, 15.9], [-8.3, -5.03, 16.02], [-3.32, -9.56, 16.95], [-3.32, -7.4, 17.0], [-3.32, -9.86, 19.07], [-3.32, -7.09, 19.12], [-8.3, -7.49, 20.05], [-8.3, -9.37, 20.16], [-8.3, -6.9, 21.82], [-8.3, -5.03, 21.94], [-3.32, -9.56, 22.86], [-3.32, -7.4, 22.91], [-6.64, -0.0, 25.02], [-3.32, -7.06, 24.96], [-8.45, -7.42, 25.97], [-8.28, -9.33, 26.16], [-8.35, -6.82, 27.75], [-8.27, -4.89, 27.76], [-6.64, -0.05, 28.69], [-3.32, -6.47, 29.26], [-4.97, -1.02, 48.67], [-1.65, -2.62, 48.16], [-4.97, -2.71, 48.16], [-6.63, -9.25, 47.1], [-3.31, -2.67, 47.09], [-3.32, -4.31, 46.01], [-3.31, -1.02, 46.01], [-1.65, -4.31, 44.94], [-4.97, -4.31, 44.94], [-1.65, -2.67, 43.87], [-4.97, -2.67, 43.87], [-3.31, -5.96, 42.8], [-3.31, -2.67, 42.8], [-3.31, -4.31, 41.72], [-3.31, -1.02, 41.72], [-4.97, -1.02, 40.65], [-1.65, -1.02, 40.65], [-1.65, -2.67, 39.57], [-4.97, -2.67, 39.57], [-6.64, -9.25, 38.5], [-3.31, -2.67, 38.5], [-3.31, -4.31, 37.42], [-3.31, -1.02, 37.42], [-1.65, -4.31, 36.35], [-4.97, -4.31, 36.35], [-1.65, -2.68, 35.28], [-4.98, -2.68, 35.28], [-6.64, -9.26, 34.22], [-3.31, -2.71, 34.22], [-3.31, -4.3, 33.07], [-3.31, -1.07, 33.17], [-4.98, -1.23, 32.12], [-1.65, -1.23, 32.12], [-1.66, -2.61, 30.8], [-4.97, -2.61, 30.8], [-6.64, -9.38, 30.42], [-1.65, -4.31, 48.67], [-4.97, -5.91, 48.16], [-8.29, -6.0, 48.16], [-6.63, -2.67, 47.1], [-6.63, -5.96, 47.09], [-6.64, -7.6, 46.01], [-6.63, -4.31, 46.01], [-4.97, -7.6, 44.94], [-8.3, -7.6, 44.94], [-4.97, -5.96, 43.87], [-8.3, -5.96, 43.87], [-6.64, -9.25, 42.8], [-6.64, -5.96, 42.8], [-6.64, -7.6, 41.72], [-6.64, -4.31, 41.72], [-1.65, -4.31, 40.65], [-4.97, -4.31, 40.65], [-4.97, -5.96, 39.57], [-8.3, -5.96, 39.57], [-6.64, -2.67, 38.5], [-6.64, -5.96, 38.5], [-6.64, -7.6, 37.42], [-6.64, -4.31, 37.42], [-4.97, -7.6, 36.35], [-8.3, -7.6, 36.35], [-4.98, -5.94, 35.28], [-8.3, -5.94, 35.28], [-6.64, -2.73, 34.2], [-6.64, -5.89, 34.2], [-6.64, -7.57, 33.21], [-6.64, -4.3, 33.03], [-1.71, -4.24, 31.89], [-4.92, -4.24, 31.89], [-4.95, -6.04, 30.93], [-8.32, -6.04, 30.93], [-6.64, -5.72, 30.15], [-4.97, -7.6, 48.67], [-8.3, -9.2, 48.16], [-4.97, -9.29, 48.16], [-3.31, -5.96, 47.1], [-3.31, -9.25, 47.09], [-6.64, -1.02, 46.01], [-3.31, -7.6, 46.01], [-4.97, -1.02, 44.94], [-1.65, -1.02, 44.94], [-8.3, -9.25, 43.87], [-4.97, -9.25, 43.87], [-6.64, -2.67, 42.8], [-3.31, -9.25, 42.8], [-6.64, -1.02, 41.72], [-3.31, -7.6, 41.72], [-4.97, -7.6, 40.65], [-8.3, -7.6, 40.65], [-8.3, -9.25, 39.57], [-4.97, -9.25, 39.57], [-3.31, -5.96, 38.5], [-3.31, -9.25, 38.5], [-6.64, -1.02, 37.42], [-3.31, -7.6, 37.42], [-4.97, -1.02, 36.35], [-1.65, -1.02, 36.35], [-8.3, -9.25, 35.28], [-4.97, -9.25, 35.28], [-3.31, -5.9, 34.22], [-3.31, -9.27, 34.21], [-6.64, -1.07, 33.17], [-3.31, -7.57, 33.21], [-4.97, -7.48, 32.2], [-8.3, -7.48, 32.2], [-8.3, -9.23, 31.28], [-4.97, -9.23, 31.28], [-3.31, -9.4, 30.4]], "largest_force_eV_per_A": 0.06}, "notes_on_the_results": {"warnings": ["GaN's bare levels, and so the dipole, are those of its partly filled plane, and may be far from a real surface's. So may the line-up, where the crystals hardly bond.", "The joined cell has rearranged, moving an atom of Sc in ScAlN₂ by 1.2 Å and an atom of Ga in GaN by 3.2 Å, and another search could end elsewhere."]}, "run_times": ["structure search with the learned potential PET-MAD and D3 (236 atoms): 742 s on 16 vCPUs (AMD EPYC).", "r²SCAN+rVV10 potentials and edges of a bulk crystal in our DFT code, 2 runs (2 to 8 atoms): 4 to 6 s each on 16 vCPUs (AMD EPYC).", "HSE06 band edges of a bulk crystal in our DFT code, 2 runs (2 to 8 atoms): 4 to 5 s each on 16 vCPUs (AMD EPYC).", "r²SCAN+rVV10 relaxation of a slab in our DFT code, 5 runs (108 to 236 atoms): 93 to 800 s each on 16 vCPUs (AMD EPYC, Intel Xeon).", "r²SCAN+rVV10 single point of a slab in our DFT code, 5 runs (108 to 236 atoms): 43 to 233 s each on 16 vCPUs (AMD EPYC)."]}